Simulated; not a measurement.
{"reaction": "TaH(CH3)3Cl + AlH3 → TaH2(CH3)3 + AlH2Cl", "what": "Exchange of ligands in the gas: Cl on Ta changes places with H on the Al of AlH3.", "about": "One reaction of two uncharged molecules in the gas. The first is a precursor for atomic layer or chemical vapour deposition, a fragment of one or the product of its earlier exchanges, and the other a co-reactant, etchant, by-product or radical that it may meet. Such reactions run where doses overlap, and are only analogues of those on a surface. The reaction was listed by rule, so the same pair may react faster in another way, and its molecules may never have been made. Each is taken as a monomer, though some, such as BH3 and many of Al's, dimerise. Formulas show which atoms are joined, and no multiple bonds.", "method": {"program": "PySCF 2.15.1, in Gaussian basis sets with density fitting. Elements beyond Kr have scalar-relativistic core potentials, and lighter ones no relativity.", "search": "The learned potential OrbMol-v2 searched each molecule's shapes, conformers and spins. It sought the path from random guesses with the bonds half made, and by drawing the free molecules together, and followed each saddle down on both sides. Isomers of one complex are taken to interconvert freely.", "structures": "The lowest few forms of each molecule and the lowest path's saddles were relaxed in ωB97X-D3(BJ), in def2-TZVP with def2-SVP on C and H. So were that path's intermediates, and the reactants' complex and the deepest one where the potential binds them by over 34 kJ/mol, in one whole spin. That functional also gave the harmonic vibrations (by finite differences), the dipoles, the Mayer bond orders and the Hirshfeld charges, whose free atoms are spherical, spin-restricted Hartree–Fock ones.", "energies": "Single points on those structures in def2-TZVPD, with no counterpoise correction. ωB97M-V is the main method, and each molecule has the spin that is lowest in it. Open shells are unrestricted, and so is a singlet saddle, pair's complex or molecule with a partly filled d shell, where ωB97X-D3(BJ) finds that lower. Those states were tested for stability only in that functional, from which the others start. The d⁰ molecules of Cr, Ru and Os were tested too, unless a doubt says otherwise, but are taken as open shells only where all four functionals prefer that by 8 kJ/mol or more, since exact exchange favours it. Other singlet molecules are restricted and untested. r²SCAN has no exact exchange, and usually puts barriers too low. Spin–orbit coupling is left out, but for the levels of free O, OH and halogen atoms, which are from separate first-order PBE0 runs in our DFT code.", "CCSD(T)": "On restricted Hartree–Fock orbitals with a frozen core, in def2-TZVPP, plus MP2's change on going to def2-QZVPP. It isn't extrapolated to a complete basis. Transition metals' outer s and p shells, and the d shells of Ga to Br and In to I, are correlated in these valence bases with no counterpoise correction, which overbinds their saddles and complexes (by up to 26 kJ/mol, or 39%, in a few tests in MP2).", "thermal_terms": "Ideal gases at 1 bar, of rigid rotors with unscaled harmonic vibrations, each in one conformer. The entropy of modes under about 100 cm⁻¹ is damped by Grimme's formula. All the methods share these terms.", "rates": "Transition-state theory from the free reactants over each saddle, with Eckart's tunnelling. That is in series with their meeting, as hard spheres 5 Å across, and with the products' parting, by detailed balance with such a meeting (or for a single product, with its falling apart at kT/h). They're forward rates, in the limit of high pressure, with any complex in a steady state. An error of 10 kJ/mol changes one eightfold at 300 °C. The shared entropies' error can be tenfold too, and isn't in the spread."}, "known_errors": ["Against measurements on small molecules, ωB97M-V missed three of our five marks. Its reaction enthalpies are off by 7 kJ/mol on average (8%) in 27 cases with no transition metal, which passed, and by 20 (24%) in 14 with one, which missed. Its 16 rates of abstraction are off threefold on average, which passed. Its 12 other rates are off twentyfold, and their changes between like cases by 106%, which missed. The worst are its only two of transition metals: Ti(NMe2)4 with NH3 is ten million times too slow, for no known reason, and Fe(CO)4 with H2, which changes spin, 20,000 times too fast. Its 20 activation energies are off by 7 kJ/mol (42%), which missed. In that order CCSD(T), which lacks that Ti case, is off by 6%, 16%, elevenfold, eightfold and 21%. Four more cases have no calculated rate. Nearly all the rates are of silanes and germanes, and none is of Mo, W, Ru, Rh or Ir, nor of an exchange between centres, a silylation, an addition to an oxo or a transfer of O.", "In 47 random cases with a rate, most of them small, a separate search from other random starts gave one over ten times higher in 1 (2%), by 300,000 times, and over ten times lower in 2.", "DFT refines only the potential's lowest saddle for a stage, unless that fails. "], "molecules": {"TaH(CH3)3Cl": {"spin": "singlet", "reacting_bonds": ["Ta–Cl 2.30 Å, order 1.09"], "charges_e": ["Ta +0.65"], "dipole_D": 1.07, "symmetry_number": 1}, "AlH3": {"spin": "singlet", "reacting_bonds": ["Al–H 1.59 Å, order 0.95"], "charges_e": ["Al +0.49"], "dipole_D": 0.0, "symmetry_number": 6}, "TaH2(CH3)3": {"spin": "singlet", "reacting_bonds": ["Ta–H 1.77 Å, order 0.97"], "charges_e": ["Ta +0.64"], "dipole_D": 2.53, "symmetry_number": 1}, "AlH2Cl": {"spin": "singlet", "reacting_bonds": ["Al–Cl 2.10 Å, order 1.18"], "charges_e": ["Al +0.52"], "dipole_D": 1.3, "symmetry_number": 2}}, "reaction_enthalpy_at_298_K_kJ_mol": {"ωB97M-V": 13.7, "PW6B95-D3(BJ)": 17.0, "PBE0-D3(BJ)": 15.9, "r²SCAN-D4": 16.0, "CCSD(T)": 20.0, "range": "6.3 kJ/mol, 38% of their mean size", "signs": "agree"}, "of_which_zero_point_kJ_mol": -2.5, "reaction_entropy_at_298_K_J_mol_K": 30.4, "ωB97M-V_reaction_free_energy_at_1_bar_kJ_mol": {"100 °C": 2.5, "200 °C": -0.4, "300 °C": -3.3, "400 °C": -6.2}, "paths": [{"whole_spin": "singlet", "tries": 64, "path": "The lowest found. A lower one may exist.", "stages": [{"no_barrier": "On the potential the free reactants can fall together into the products' complex with no barrier. ωB97X-D3(BJ) single points at 25 places on that approach, from +5 to -141 kJ/mol over those molecules in their lowest spins, show none over 4 kJ/mol, though one between two of them wouldn't show, and that functional and basis tend to bind more than ωB97M-V does."}], "lowest_complexes_found": [{"what": "the products' complex", "enthalpy_over_the_free_reactants_at_298_K_kJ_mol": {"ωB97M-V": -166.1, "PW6B95-D3(BJ)": -180.2, "PBE0-D3(BJ)": -183.6, "r²SCAN-D4": -178.9, "range": "17.5 kJ/mol, 10% of their mean size", "signs": "agree"}, "entropy_at_298_K_J_mol_K": -153.2, "parting": ["Ta–Cl 4.19 Å, order 0.03", "Al–H 2.00 Å, order 0.22"], "forming": ["Ta–H 1.79 Å, order 0.74", "Al–Cl 2.14 Å, order 1.08"], "other_bonds_between_the_two": ["Ta–Al 2.70 Å, order 0.59", "Ta–H 1.88 Å, order 0.53", "H–Al 1.72 Å, order 0.42"], "charge_on_the_first_reactants_atoms_e": -0.04}, {"what": "the reactants' complex", "enthalpy_over_the_free_reactants_at_298_K_kJ_mol": {"ωB97M-V": -125.5, "PW6B95-D3(BJ)": -137.3, "PBE0-D3(BJ)": -136.8, "r²SCAN-D4": -134.6, "range": "11.8 kJ/mol, 9% of their mean size", "signs": "agree"}, "entropy_at_298_K_J_mol_K": -158.7, "parting": ["Ta–Cl 2.31 Å, order 1.14", "Al–H 1.70 Å, order 0.43"], "forming": ["Ta–H 1.92 Å, order 0.48", "Al–Cl 4.02 Å, order 0.00"], "other_bonds_between_the_two": ["Ta–Al 2.83 Å, order 0.45", "H–Al 1.69 Å, order 0.46"], "charge_on_the_first_reactants_atoms_e": 0.03}]}], "rates": {"no_saddle": "The methods enter only by the reaction's free energy, so their agreement says nothing of the rate's error.", "°C": [100, 200, 300, 400], "log10_rate_constant_cm3_per_molecule_and_s": {"ωB97M-V": [-10.0, -9.7, -9.5, -9.4], "PW6B95-D3(BJ)": [-10.4, -9.9, -9.7, -9.5], "PBE0-D3(BJ)": [-10.2, -9.8, -9.6, -9.5], "r²SCAN-D4": [-10.2, -9.8, -9.6, -9.5], "CCSD(T)": [-10.8, -10.2, -9.8, -9.6], "range": [0.8, 0.5, 0.3, 0.2]}, "ωB97M-V_log10_chance_per_collision": [-0.6, -0.3, -0.2, -0.2], "ωB97M-V_limited_at_300_°C_by": "the reactants' meeting, so this is only a ceiling, and the need to line up can make the real rate far lower"}, "doubts": ["Some of these results are doubtful; see the notes after them."], "notes_on_the_results": {"doubts": ["At 100 °C and 1 bar a complex's free energy in ωB97M-V is 108 kJ/mol under both the free reactants' and the products'. So once collisions have cooled it the pair can be held there, and the products may come far more slowly than this rate, which counts only free reactants."]}, "run_times": ["search over shapes, conformers and spins, with the learned potential OrbMol-v2, 4 runs (4 to 15 atoms): 13 to 34 s each on 4 vCPUs (AMD EPYC, Intel Xeon).", "ωB97X-D3(BJ) relaxations and vibrations, and single points in four functionals, in PySCF, 2 runs (15 atoms): 333 to 374 s each on 8 vCPUs (AMD EPYC, Intel Xeon).", "ωB97X-D3(BJ) relaxations and vibrations, and single points in four functionals, in PySCF, 3 runs (4 to 15 atoms): 15 to 465 s each on 4 vCPUs (AMD EPYC).", "search for a reaction's path, with the learned potential OrbMol-v2 (19 atoms): 715 s on 16 vCPUs (AMD EPYC).", "ωB97X-D3(BJ) single points along a path, in PySCF (19 atoms): 216 s on 8 vCPUs (AMD EPYC).", "ωB97X-D3(BJ) relaxation of a complex, its vibrations, and single points in four functionals, in PySCF, 2 runs (19 atoms): 736 to 1,112 s each on 8 vCPUs (AMD EPYC).", "CCSD(T) in a triple-zeta basis, and MP2 in that and a quadruple-zeta one, in PySCF, 2 runs (15 atoms): 625 to 1,866 s each on 16 vCPUs (AMD EPYC, Intel Xeon).", "CCSD(T) in a triple-zeta basis, and MP2 in that and a quadruple-zeta one, in PySCF, 2 runs (4 atoms): 7 to 17 s each on 4 vCPUs (AMD EPYC).", "search for forms with the ligands in other places, with the learned potential OrbMol-v2 (15 atoms): 47 s on 4 vCPUs (AMD EPYC)."]}